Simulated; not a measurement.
{"material": "P-42₁m BaTe₃(001) on Pbam PbZrO₃(001)", "family": "junctions of semiconductors and insulators", "design": {"substrate": "PbZrO3", "film": "BaTe3", "fit": 1}, "method": "One abrupt interface between two stoichiometric slabs in vacuum, at 0 K, with the film strained to the substrate. Indices are on the axes of each space group's standard setting. Each crystal was relaxed beforehand in r²SCAN+rVV10 in VASP. The learned potential PET-MAD ranked its faces and endings, and with D3 chose the arrangement, and but for magnetic metals and some other magnets set the film's thinning and inner displacements and each slab's far face, which DFT holds as they are. r²SCAN+rVV10 in our DFT code (PAW, 480 eV, dipole correction) relaxed up to 6 Å on each side of the interface, and the same atoms of each slab alone, for up to three pairs of endings. The values are those of the pair with the highest work of separation less the cost of its two cuts, which is the potential's less what the bare slabs gain in DFT. Band edges are those of the unstrained bulk crystals in HSE06, plus any spin–orbit shift from r²SCAN in VASP, lined up by the atoms' potentials in each slab's middle, and followed to the interface along any field there.", "check_against_measurements": {"summary": "The valence offsets were compared with published measurements on 103 pairs, whatever face was measured, and the conduction offsets on 40, many of them derived from measured gaps. They were 0.91 and 0.93 eV off (root mean square). Half of the valence offsets were within 0.38 eV, but 19 missed by over 1 eV, and the worst by 3.9 eV. Sorted afterwards, those with a face that is said to be made neutral by a partly filled plane, or with a warning of a field, did no better than predicting no change, and those with a gap of over 6 eV were about 1.2 eV off. The work and the dipole are unchecked. About a fifth of the library was added after this comparison: most of its magnets, ordered alloys and semimetals, every crystal of over 24 atoms, and those with Pr, Nd or a noble gas.", "properties": {"valence offset": {"bar": "missed, with a mean error in a change of 0.92 eV, against a bar of 0.35 and 1.76 for predicting no change", "least_change_taken_as_resolved": "0.95 eV"}, "conduction offset": {"bar": "missed, with a mean error in a change of 0.70 eV, against a bar of 0.35 and 1.42 for predicting no change", "least_change_taken_as_resolved": "0.95 eV"}}}, "warnings": ["Only those faces of PbZrO₃ that have small cells were tried, so it may have one of lower energy.", "Nothing tests how far the two crystals would react in time, or whether this interface could be grown. Other faces, endings or oxygen contents can give very different values."], "caution": "Some of these results are doubtful; see the notes after them.", "substrate": {"formula": "PbZrO3", "space_group": "Pbam", "lattice_lengths_A": [5.88, 11.804, 8.193], "face": "(001)", "cells_in_the_ending": 1, "outer_planes_before_relaxing": "O₄, Zr₄O₄ at 0.5 Å, Pb₄O₄ at 2.4 Å", "on_the_relaxed_bare_face": "each element's outermost atom lies at a depth of 0.0 Å for O, 0.6 Å for Zr and 1.9 Å for Pb", "hse06_gap_eV": 3.53, "r2scan_rvv10_gap_without_spin_orbit_coupling_eV": 3.12, "spin_orbit_coupling_included": true, "bare_ionisation_energy_eV": 5.91, "bare_electron_affinity_eV": 2.37}, "film": {"formula": "BaTe3", "space_group": "P-42_1m", "lattice_lengths_A": [7.971, 7.971, 4.426], "face": "(001)", "cells_in_the_ending": 1, "outer_planes_before_relaxing": "Te₂, Te at 1.7 Å, Ba₂ at 2.2 Å, Te at 2.7 Å (the cut goes through a plane of Te₄, and leaves it partly filled, with Te₂)", "on_the_relaxed_bare_face": "each element's outermost atom lies at a depth of 0.0 Å for Te and 1.9 Å for Ba", "note": "The lattice lengths are the unstrained crystal's, and the bare levels the strained film's.", "hse06_gap_eV": 1.38, "r2scan_rvv10_gap_without_spin_orbit_coupling_eV": 1.07, "spin_orbit_coupling_included": true, "bare_ionisation_energy_eV": 5.96, "bare_electron_affinity_eV": 4.58}, "fit": "2 cells of BaTe₃(001) on 2 of PbZrO₃(001), with [110] along [100], in 138.8 Å² and 320 atoms; the film is strained by +4.7% and +4.3% in the plane and −2.2% along its normal", "values": {"valence_offset_eV": 0.49, "conduction_offset_eV": -1.66, "work_of_separation_J_per_m2": 0.44, "shortest_distance_across_A": 2.62, "interface_dipole_eV": 0.54, "alignment": "straddling (type I), with the lower conduction edge in BaTe₃ and the higher valence edge in BaTe₃"}, "standard_errors": {"work_of_separation_J_per_m2": 0.01, "valence_offset_eV": 0.02, "conduction_offset_eV": 0.02}, "definitions": {"valence_offset_eV": "The film's valence edge less the substrate's.", "conduction_offset_eV": "The film's conduction edge less the substrate's.", "work_of_separation_J_per_m2": "The energy to part the interface into two relaxed slabs, with the film still strained.", "shortest_distance_across_A": "The shortest distance between an atom of the substrate and one of the film.", "interface_dipole_eV": "How far joining raises the film's levels against the substrate's, from where a common vacuum level puts them.", "standard_errors": "Rough allowances for tied endings, a field in a slab, charge in r²SCAN's bands or a semimetal's gap on the k-mesh. They aren't statistical, and leave out the method's own error."}, "search": ["the learned potential PET-MAD, with D3's dispersion, relaxed 30 placings of 3 pairs of endings, and has a work of separation of 0.46 J/m² for this one", "PbZrO₃ ends, before relaxing and in one cell of its face, in O₄, Zr₄O₄ at 0.5 Å, Pb₄O₄ at 2.4 Å", "BaTe₃ ends, before relaxing and in one cell of its face, in Te₂, Te at 1.7 Å, Ba₂ at 2.2 Å, Te at 2.7 Å (the cut goes through a plane of Te₄, and leaves it partly filled, with Te₂)"], "other_endings": ["in the same DFT with PbZrO₃ ending in Zr₄O₄, O₄ at 0.5 Å, Pb₄O₄ at 2.3 Å, which ranks 0.01 J/m² behind: valence offset +0.54 eV, conduction offset −1.61 eV, dipole +0.54 eV and work of separation 0.43 J/m², with a bare ionisation energy of 5.96 eV for PbZrO₃ and Ba–O nearest across (its joined cell's furthest atom, of Te, moved 1.73 Å; less sure, for a rearranged joined cell)", "in the same DFT with PbZrO₃ ending in Pb₄O₄, Zr₄O₄ at 1.9 Å, O₄ at 2.3 Å, which ranks 0.24 J/m² behind: valence offset −0.53 eV, conduction offset −2.68 eV, dipole +0.06 eV and work of separation 0.22 J/m², with a bare ionisation energy of 5.37 eV for PbZrO₃ and Te–O nearest across (its joined cell's furthest atom, of Ba, moved 0.61 Å)", "another pair of endings ties with the first, in this ranking or in the potential's alone, so its values could have come first"], "bonding": "shortest distance across 2.62 Å (Ba–O, the film's atom first); contacts within 1.17 times their covalent radii and 0.7 Å of both atoms' shortest: Ba–O 1.4 per nm² at 2.62–2.63 Å, Te–Zr 2.9 per nm² at 3.05–3.17 Å", "structure": {"cell_A": [[11.761, 0.0, 0.0], [0.0, 11.804, 0.0], [0.0, 0.0, 60.48]], "symbols": "Pb Pb Pb Pb O O O O O O O O Zr Zr Zr Zr O O O O Pb Pb Pb Pb O O O O O O O O Zr Zr Zr Zr O O O O Pb Pb Pb Pb O O O O O O O O Zr Zr Zr Zr O O O O Pb Pb Pb Pb O O O O O O O O Zr Zr Zr Zr O O O O Pb Pb Pb Pb O O O O O O O O Zr Zr Zr Zr O O O O Pb Pb Pb Pb O O O O O O O O Zr Zr Zr Zr O O O O Pb Pb Pb Pb O O O O O O O O Zr Zr Zr Zr O O O O Pb Pb Pb Pb O O O O O O O O Zr Zr Zr Zr O O O O Pb Pb Pb Pb O O O O O O O O Zr Zr Zr Zr O O O O Pb Pb Pb Pb O O O O O O O O Zr Zr Zr Zr O O O O Pb Pb Pb Pb O O O O O O O O Zr Zr Zr Zr O O O O Pb Pb Pb Pb O O O O O O O O Zr Zr Zr Zr O O O O Te Te Te Ba Ba Te Te Te Te Te Te Ba Ba Te Te Te Te Te Te Ba Ba Te Te Te Te Te Te Ba Ba Te Te Te Te Te Te Ba Ba Te Te Te Te Te Te Ba Ba Te Te Te Te Te Te Ba Ba Te Te Te Te Te Te Ba Ba Te Te Te Te Te Te Ba Ba Te Te Te Te Te Te Ba Ba Te Te Te", "substrate_atoms": 240, "positions_from_the_learned_potential_A": [[0.82, 1.59, 6.93], [4.79, 10.03, 7.27], [3.76, 4.32, 6.93], [1.85, 7.67, 7.27], [1.24, 9.85, 7.23], [4.61, 2.26, 7.4], [4.18, 7.85, 7.23], [1.67, 3.64, 7.4], [0.28, 0.32, 8.82], [3.23, 5.58, 8.83], [0.26, 6.09, 9.06], [3.19, 11.62, 9.06], [4.49, 7.27, 9.2], [1.43, 4.41, 9.33], [4.36, 1.49, 9.33], [1.54, 10.44, 9.2], [5.47, 9.19, 9.34], [0.03, 3.01, 9.84], [2.97, 2.89, 9.84], [2.53, 8.52, 9.34], [1.24, 1.54, 11.32], [4.63, 10.25, 11.33], [4.18, 4.36, 11.32], [1.69, 7.46, 11.33], [1.18, 10.56, 11.26], [4.71, 1.02, 11.34], [4.12, 7.15, 11.26], [1.77, 4.88, 11.34], [0.18, 2.82, 13.1], [5.7, 8.99, 13.1], [2.76, 8.72, 13.1], [3.12, 3.09, 13.1], [1.42, 4.43, 13.37], [4.46, 7.37, 13.37], [1.52, 10.34, 13.37], [4.36, 1.47, 13.37], [0.0, 5.9, 13.55], [2.94, 0.0, 13.55], [0.0, 0.0, 13.76], [2.94, 5.9, 13.76], [1.19, 1.45, 15.41], [4.69, 10.35, 15.41], [4.13, 4.45, 15.41], [1.75, 7.35, 15.41], [1.32, 9.95, 15.41], [4.56, 1.86, 15.41], [4.26, 7.76, 15.41], [1.62, 4.04, 15.41], [0.0, 0.0, 17.07], [2.94, 5.9, 17.07], [0.0, 5.9, 17.28], [2.94, 0.0, 17.28], [4.46, 7.37, 17.46], [1.42, 4.43, 17.46], [4.36, 1.47, 17.46], [1.52, 10.34, 17.46], [5.7, 8.99, 17.73], [0.18, 2.82, 17.73], [3.12, 3.09, 17.73], [2.76, 8.72, 17.73], [1.23, 1.52, 19.51], [4.65, 10.28, 19.51], [4.17, 4.38, 19.51], [1.71, 7.42, 19.51], [1.18, 10.69, 19.51], [4.7, 1.11, 19.51], [4.12, 7.01, 19.51], [1.76, 4.79, 19.51], [0.18, 2.82, 21.3], [5.7, 8.99, 21.3], [2.76, 8.72, 21.3], [3.12, 3.09, 21.3], [1.42, 4.43, 21.56], [4.46, 7.37, 21.56], [1.52, 10.34, 21.56], [4.36, 1.47, 21.56], [0.0, 5.9, 21.74], [2.94, 0.0, 21.74], [0.0, 0.0, 21.95], [2.94, 5.9, 21.95], [1.19, 1.45, 23.61], [4.69, 10.35, 23.61], [4.13, 4.45, 23.61], [1.75, 7.35, 23.61], [1.32, 9.95, 23.61], [4.56, 1.86, 23.61], [4.26, 7.76, 23.61], [1.62, 4.04, 23.61], [0.0, 0.0, 25.27], [2.94, 5.9, 25.27], [0.01, 5.9, 25.41], [2.94, 11.8, 25.41], [4.45, 7.34, 25.66], [1.43, 4.46, 25.66], [4.38, 1.46, 25.65], [1.5, 10.35, 25.64], [5.75, 8.93, 25.96], [0.15, 2.87, 25.97], [3.08, 3.05, 25.97], [2.8, 8.75, 25.96], [1.36, 1.66, 27.8], [4.51, 10.15, 27.78], [4.27, 4.24, 27.74], [1.58, 7.56, 27.74], [1.29, 10.66, 27.71], [4.6, 1.14, 27.71], [4.16, 6.95, 27.73], [1.74, 4.84, 27.74], [0.08, 2.97, 29.31], [5.82, 8.83, 29.27], [2.82, 8.81, 29.36], [3.06, 2.98, 29.34], [1.48, 4.54, 29.72], [4.41, 7.27, 29.7], [1.45, 10.42, 29.62], [4.42, 1.37, 29.63], [0.0, 5.89, 29.95], [2.95, 11.78, 29.87], [0.01, 0.01, 30.07], [2.96, 5.89, 30.38], [6.7, 1.59, 6.93], [10.67, 10.03, 7.27], [9.64, 4.32, 6.93], [7.73, 7.67, 7.27], [7.12, 9.85, 7.23], [10.49, 2.26, 7.4], [10.07, 7.85, 7.23], [7.55, 3.64, 7.4], [6.16, 0.32, 8.82], [9.11, 5.58, 8.83], [6.14, 6.09, 9.06], [9.07, 11.62, 9.06], [10.37, 7.27, 9.2], [7.31, 4.41, 9.33], [10.24, 1.49, 9.33], [7.42, 10.44, 9.2], [11.35, 9.19, 9.34], [5.91, 3.01, 9.84], [8.85, 2.89, 9.84], [8.41, 8.52, 9.34], [7.12, 1.54, 11.32], [10.51, 10.25, 11.33], [10.06, 4.36, 11.32], [7.57, 7.46, 11.33], [7.06, 10.56, 11.26], [10.59, 1.02, 11.34], [10.0, 7.15, 11.26], [7.65, 4.88, 11.34], [6.06, 2.82, 13.1], [11.58, 8.99, 13.1], [8.64, 8.72, 13.1], [9.0, 3.09, 13.1], [7.3, 4.43, 13.37], [10.34, 7.37, 13.37], [7.4, 10.34, 13.37], [10.24, 1.47, 13.37], [5.88, 5.9, 13.55], [8.82, 0.0, 13.55], [5.88, 0.0, 13.76], [8.82, 5.9, 13.76], [7.07, 1.45, 15.41], [10.57, 10.35, 15.41], [10.01, 4.45, 15.41], [7.63, 7.35, 15.41], [7.2, 9.95, 15.41], [10.44, 1.86, 15.41], [10.14, 7.76, 15.41], [7.5, 4.04, 15.41], [5.88, 0.0, 17.07], [8.82, 5.9, 17.07], [5.88, 5.9, 17.28], [8.82, 0.0, 17.28], [10.34, 7.37, 17.46], [7.3, 4.43, 17.46], [10.24, 1.47, 17.46], [7.4, 10.34, 17.46], [11.58, 8.99, 17.73], [6.06, 2.82, 17.73], [9.0, 3.09, 17.73], [8.64, 8.72, 17.73], [7.11, 1.52, 19.51], [10.53, 10.28, 19.51], [10.05, 4.38, 19.51], [7.59, 7.42, 19.51], [7.06, 10.69, 19.51], [10.59, 1.11, 19.51], [10.0, 7.01, 19.51], [7.64, 4.79, 19.51], [6.06, 2.82, 21.3], [11.58, 8.99, 21.3], [8.64, 8.72, 21.3], [9.0, 3.09, 21.3], [7.3, 4.43, 21.56], [10.34, 7.37, 21.56], [7.4, 10.34, 21.56], [10.24, 1.47, 21.56], [5.88, 5.9, 21.74], [8.82, 0.0, 21.74], [5.88, 0.0, 21.95], [8.82, 5.9, 21.95], [7.07, 1.45, 23.61], [10.57, 10.35, 23.61], [10.01, 4.45, 23.61], [7.63, 7.35, 23.61], [7.2, 9.95, 23.61], [10.44, 1.86, 23.61], [10.14, 7.76, 23.61], [7.5, 4.04, 23.61], [5.88, 0.0, 25.27], [8.82, 5.9, 25.27], [5.87, 5.9, 25.4], [8.82, 0.0, 25.4], [10.34, 7.36, 25.65], [7.3, 4.43, 25.65], [10.24, 1.45, 25.66], [7.4, 10.37, 25.65], [11.64, 8.92, 25.94], [6.01, 2.86, 25.92], [8.96, 3.05, 25.96], [8.69, 8.76, 25.96], [7.34, 1.63, 27.94], [10.29, 10.17, 27.91], [10.25, 4.18, 27.77], [7.39, 7.62, 27.71], [7.16, 10.67, 27.68], [10.48, 1.18, 27.7], [10.15, 6.92, 27.72], [7.48, 4.85, 27.72], [6.01, 2.92, 29.55], [11.62, 8.87, 29.52], [8.78, 8.81, 29.22], [8.86, 2.99, 29.31], [7.35, 4.55, 29.64], [10.27, 7.25, 29.63], [7.3, 10.42, 29.68], [10.34, 1.37, 29.71], [5.87, 5.91, 30.04], [8.83, 11.8, 29.72], [5.89, 11.79, 30.05], [8.81, 5.89, 30.41], [0.18, 6.22, 53.55], [6.06, 4.85, 53.55], [0.2, 8.49, 51.92], [8.99, 11.48, 51.57], [9.0, 5.55, 51.57], [6.06, 8.51, 50.8], [8.48, 8.5, 49.38], [9.53, 2.6, 49.35], [0.19, 6.1, 49.28], [6.07, 4.99, 49.3], [0.19, 8.5, 47.77], [9.01, 11.45, 47.17], [9.01, 5.54, 47.17], [6.06, 8.49, 46.58], [8.43, 8.48, 45.02], [9.58, 2.61, 45.01], [0.17, 6.13, 44.99], [6.09, 4.96, 45.0], [0.19, 8.5, 43.44], [9.01, 11.45, 42.84], [9.01, 5.54, 42.84], [6.06, 8.49, 42.25], [8.43, 8.48, 40.69], [9.58, 2.61, 40.68], [0.17, 6.13, 40.67], [6.09, 4.96, 40.67], [0.19, 8.5, 39.11], [9.01, 11.45, 38.51], [9.01, 5.54, 38.52], [6.06, 8.49, 37.92], [8.43, 8.4, 36.37], [9.54, 2.74, 36.46], [0.14, 6.34, 34.81], [6.02, 4.74, 35.36], [0.22, 9.17, 34.42], [9.14, 11.68, 34.38], [8.74, 5.91, 33.15], [6.02, 8.58, 34.0], [8.2, 9.18, 32.28], [9.66, 2.63, 32.37], [6.06, 0.32, 53.55], [0.18, 10.76, 53.55], [6.08, 2.59, 51.92], [3.11, 5.57, 51.57], [3.12, 11.45, 51.57], [0.18, 2.61, 50.8], [2.6, 2.6, 49.38], [3.65, 8.5, 49.35], [6.07, 0.2, 49.28], [0.19, 10.89, 49.3], [6.07, 2.6, 47.77], [3.13, 5.54, 47.17], [3.13, 11.45, 47.17], [0.18, 2.59, 46.58], [2.55, 2.57, 45.02], [3.7, 8.51, 45.01], [6.05, 0.23, 44.99], [0.21, 10.87, 45.0], [6.07, 2.6, 43.44], [3.13, 5.54, 42.84], [3.13, 11.45, 42.84], [0.18, 2.59, 42.25], [2.55, 2.57, 40.69], [3.7, 8.51, 40.68], [6.05, 0.23, 40.67], [0.21, 10.87, 40.67], [6.07, 2.6, 39.11], [3.13, 5.54, 38.51], [3.13, 11.45, 38.52], [0.18, 2.59, 37.92], [2.54, 2.74, 36.39], [3.69, 8.41, 36.35], [6.04, 0.08, 36.45], [0.21, 11.08, 36.49], [6.01, 2.08, 34.51], [3.27, 5.82, 33.12], [2.98, 11.68, 34.22], [0.13, 2.86, 34.1], [2.15, 2.72, 32.14], [3.96, 9.04, 32.15]], "relaxed_positions_A": [[0.82, 1.59, 6.93], [4.79, 10.03, 7.27], [3.76, 4.32, 6.93], [1.85, 7.67, 7.27], [1.24, 9.85, 7.23], [4.61, 2.26, 7.4], [4.18, 7.85, 7.23], [1.67, 3.64, 7.4], [0.28, 0.32, 8.82], [3.23, 5.58, 8.83], [0.26, 6.09, 9.06], [3.19, 11.62, 9.06], [4.49, 7.27, 9.2], [1.43, 4.41, 9.33], [4.36, 1.49, 9.33], [1.54, 10.44, 9.2], [5.47, 9.19, 9.34], [0.03, 3.01, 9.84], [2.97, 2.89, 9.84], [2.53, 8.52, 9.34], [1.24, 1.54, 11.32], [4.63, 10.25, 11.33], [4.18, 4.36, 11.32], [1.69, 7.46, 11.33], [1.18, 10.56, 11.26], [4.71, 1.02, 11.34], [4.12, 7.15, 11.26], [1.77, 4.88, 11.34], [0.18, 2.82, 13.1], [5.7, 8.99, 13.1], [2.76, 8.72, 13.1], [3.12, 3.09, 13.1], [1.42, 4.43, 13.37], [4.46, 7.37, 13.37], [1.52, 10.34, 13.37], [4.36, 1.47, 13.37], [0.0, 5.9, 13.55], [2.94, 0.0, 13.55], [0.0, 0.0, 13.76], [2.94, 5.9, 13.76], [1.19, 1.45, 15.41], [4.69, 10.35, 15.41], [4.13, 4.45, 15.41], [1.75, 7.35, 15.41], [1.32, 9.95, 15.41], [4.56, 1.86, 15.41], [4.26, 7.76, 15.41], [1.62, 4.04, 15.41], [0.0, 0.0, 17.07], [2.94, 5.9, 17.07], [0.0, 5.9, 17.28], [2.94, 0.0, 17.28], [4.46, 7.37, 17.46], [1.42, 4.43, 17.46], [4.36, 1.47, 17.46], [1.52, 10.34, 17.46], [5.7, 8.99, 17.73], [0.18, 2.82, 17.73], [3.12, 3.09, 17.73], [2.76, 8.72, 17.73], [1.23, 1.52, 19.51], [4.65, 10.28, 19.51], [4.17, 4.38, 19.51], [1.71, 7.42, 19.51], [1.18, 10.69, 19.51], [4.7, 1.11, 19.51], [4.12, 7.01, 19.51], [1.76, 4.79, 19.51], [0.18, 2.82, 21.3], [5.7, 8.99, 21.3], [2.76, 8.72, 21.3], [3.12, 3.09, 21.3], [1.42, 4.43, 21.56], [4.46, 7.37, 21.56], [1.52, 10.34, 21.56], [4.36, 1.47, 21.56], [0.0, 5.9, 21.74], [2.94, 0.0, 21.74], [0.0, 0.0, 21.95], [2.94, 5.9, 21.95], [1.19, 1.45, 23.61], [4.69, 10.35, 23.61], [4.13, 4.45, 23.61], [1.75, 7.35, 23.61], [1.32, 9.95, 23.61], [4.56, 1.86, 23.61], [4.26, 7.76, 23.61], [1.62, 4.04, 23.61], [0.0, 0.0, 25.27], [2.94, 5.9, 25.27], [0.01, 5.9, 25.41], [2.94, 11.8, 25.42], [4.45, 7.34, 25.65], [1.43, 4.46, 25.65], [4.39, 1.45, 25.64], [1.5, 10.34, 25.64], [5.75, 8.93, 25.97], [0.14, 2.88, 25.97], [3.08, 3.05, 25.97], [2.81, 8.76, 25.98], [1.36, 1.65, 27.77], [4.52, 10.16, 27.75], [4.28, 4.23, 27.73], [1.58, 7.56, 27.75], [1.29, 10.67, 27.71], [4.6, 1.13, 27.71], [4.17, 6.93, 27.73], [1.75, 4.84, 27.74], [0.09, 2.96, 29.31], [5.81, 8.83, 29.28], [2.81, 8.79, 29.37], [3.07, 2.98, 29.35], [1.48, 4.53, 29.69], [4.43, 7.27, 29.67], [1.46, 10.42, 29.63], [4.42, 1.36, 29.63], [0.0, 5.89, 29.93], [2.95, 11.79, 29.91], [-0.02, -0.02, 30.07], [2.96, 5.88, 30.41], [6.7, 1.59, 6.93], [10.67, 10.03, 7.27], [9.64, 4.32, 6.93], [7.73, 7.67, 7.27], [7.12, 9.85, 7.23], [10.49, 2.26, 7.4], [10.07, 7.85, 7.23], [7.55, 3.64, 7.4], [6.16, 0.32, 8.82], [9.11, 5.58, 8.83], [6.14, 6.09, 9.06], [9.07, 11.62, 9.06], [10.37, 7.27, 9.2], [7.31, 4.41, 9.33], [10.24, 1.49, 9.33], [7.42, 10.44, 9.2], [11.35, 9.19, 9.34], [5.91, 3.01, 9.84], [8.85, 2.89, 9.84], [8.41, 8.52, 9.34], [7.12, 1.54, 11.32], [10.51, 10.25, 11.33], [10.06, 4.36, 11.32], [7.57, 7.46, 11.33], [7.06, 10.56, 11.26], [10.59, 1.02, 11.34], [10.0, 7.15, 11.26], [7.65, 4.88, 11.34], [6.06, 2.82, 13.1], [11.58, 8.99, 13.1], [8.64, 8.72, 13.1], [9.0, 3.09, 13.1], [7.3, 4.43, 13.37], [10.34, 7.37, 13.37], [7.4, 10.34, 13.37], [10.24, 1.47, 13.37], [5.88, 5.9, 13.55], [8.82, 0.0, 13.55], [5.88, 0.0, 13.76], [8.82, 5.9, 13.76], [7.07, 1.45, 15.41], [10.57, 10.35, 15.41], [10.01, 4.45, 15.41], [7.63, 7.35, 15.41], [7.2, 9.95, 15.41], [10.44, 1.86, 15.41], [10.14, 7.76, 15.41], [7.5, 4.04, 15.41], [5.88, 0.0, 17.07], [8.82, 5.9, 17.07], [5.88, 5.9, 17.28], [8.82, 0.0, 17.28], [10.34, 7.37, 17.46], [7.3, 4.43, 17.46], [10.24, 1.47, 17.46], [7.4, 10.34, 17.46], [11.58, 8.99, 17.73], [6.06, 2.82, 17.73], [9.0, 3.09, 17.73], [8.64, 8.72, 17.73], [7.11, 1.52, 19.51], [10.53, 10.28, 19.51], [10.05, 4.38, 19.51], [7.59, 7.42, 19.51], [7.06, 10.69, 19.51], [10.59, 1.11, 19.51], [10.0, 7.01, 19.51], [7.64, 4.79, 19.51], [6.06, 2.82, 21.3], [11.58, 8.99, 21.3], [8.64, 8.72, 21.3], [9.0, 3.09, 21.3], [7.3, 4.43, 21.56], [10.34, 7.37, 21.56], [7.4, 10.34, 21.56], [10.24, 1.47, 21.56], [5.88, 5.9, 21.74], [8.82, 0.0, 21.74], [5.88, 0.0, 21.95], [8.82, 5.9, 21.95], [7.07, 1.45, 23.61], [10.57, 10.35, 23.61], [10.01, 4.45, 23.61], [7.63, 7.35, 23.61], [7.2, 9.95, 23.61], [10.44, 1.86, 23.61], [10.14, 7.76, 23.61], [7.5, 4.04, 23.61], [5.88, 0.0, 25.27], [8.82, 5.9, 25.27], [5.88, 5.9, 25.4], [8.82, 0.0, 25.41], [10.34, 7.36, 25.65], [7.31, 4.43, 25.65], [10.25, 1.45, 25.65], [7.4, 10.37, 25.64], [11.64, 8.92, 25.95], [6.0, 2.87, 25.93], [8.96, 3.05, 25.96], [8.69, 8.76, 25.96], [7.34, 1.61, 27.94], [10.31, 10.19, 27.91], [10.25, 4.19, 27.75], [7.42, 7.6, 27.69], [7.13, 10.68, 27.68], [10.5, 1.16, 27.7], [10.11, 6.92, 27.72], [7.48, 4.86, 27.73], [6.01, 2.93, 29.56], [11.62, 8.86, 29.52], [8.77, 8.82, 29.22], [8.88, 3.0, 29.31], [7.35, 4.54, 29.63], [10.27, 7.26, 29.62], [7.29, 10.42, 29.66], [10.35, 1.38, 29.69], [5.87, 5.91, 30.1], [8.82, 11.81, 29.7], [5.9, 11.81, 30.06], [8.82, 5.9, 30.43], [0.17, 6.26, 53.61], [6.05, 4.89, 53.61], [0.18, 8.53, 51.98], [8.98, 11.52, 51.63], [8.98, 5.59, 51.63], [6.04, 8.55, 50.86], [8.46, 8.54, 49.44], [9.52, 2.64, 49.41], [0.17, 6.14, 49.34], [6.05, 5.03, 49.36], [0.18, 8.54, 47.83], [8.99, 11.49, 47.23], [9.0, 5.58, 47.23], [6.05, 8.53, 46.64], [8.42, 8.52, 45.08], [9.57, 2.65, 45.07], [0.16, 6.17, 45.05], [6.08, 5.0, 45.06], [0.18, 8.54, 43.5], [8.99, 11.49, 42.9], [9.0, 5.58, 42.9], [6.05, 8.53, 42.31], [8.42, 8.52, 40.75], [9.57, 2.65, 40.74], [0.16, 6.17, 40.73], [6.08, 5.0, 40.73], [0.18, 8.54, 39.17], [8.99, 11.49, 38.57], [9.0, 5.58, 38.57], [6.05, 8.53, 37.98], [8.41, 8.48, 36.46], [9.53, 2.74, 36.56], [0.13, 6.34, 34.79], [6.01, 4.78, 35.44], [0.2, 9.19, 34.39], [9.1, 11.69, 34.43], [8.71, 5.93, 33.06], [6.06, 8.71, 33.98], [8.26, 9.22, 32.3], [9.61, 2.63, 32.41], [6.05, 0.36, 53.61], [0.17, 10.8, 53.61], [6.06, 2.63, 51.98], [3.1, 5.62, 51.63], [3.1, 11.49, 51.63], [0.16, 2.65, 50.86], [2.58, 2.64, 49.44], [3.64, 8.54, 49.41], [6.05, 0.24, 49.34], [0.17, 10.93, 49.36], [6.06, 2.64, 47.83], [3.11, 5.58, 47.23], [3.12, 11.49, 47.23], [0.17, 2.63, 46.64], [2.54, 2.61, 45.08], [3.69, 8.56, 45.07], [6.04, 0.27, 45.05], [0.2, 10.91, 45.06], [6.06, 2.64, 43.5], [3.11, 5.58, 42.9], [3.12, 11.49, 42.9], [0.17, 2.63, 42.31], [2.54, 2.61, 40.75], [3.69, 8.56, 40.74], [6.04, 0.27, 40.73], [0.2, 10.91, 40.73], [6.06, 2.64, 39.17], [3.11, 5.58, 38.57], [3.12, 11.49, 38.57], [0.17, 2.63, 37.98], [2.5, 2.74, 36.45], [3.72, 8.48, 36.41], [6.02, 0.2, 36.51], [0.2, 11.02, 36.5], [6.0, 2.15, 34.54], [3.27, 5.81, 33.0], [3.01, 11.67, 34.24], [0.07, 2.93, 34.1], [2.06, 2.66, 32.18], [4.0, 9.08, 32.16]], "largest_force_eV_per_A": 0.022}, "notes_on_the_results": {"warnings": ["In the slab of BaTe₃, the elements' potentials have shifted from the bulk's by amounts that differ by 0.31 eV, and their mean places its edges.", "BaTe₃'s bare levels, and so the dipole, are those of its partly filled plane, and may be far from a real surface's. So may the line-up, where the crystals hardly bond.", "The joined cell has rearranged, moving an atom of Te in BaTe₃ by 1.6 Å, and another search could end elsewhere."]}, "run_times": ["structure search with the learned potential PET-MAD and D3 (320 atoms): 1,109 s on 16 vCPUs (Intel Xeon).", "r²SCAN+rVV10 potentials and edges of a bulk crystal in our DFT code, 2 runs (8 to 40 atoms): 6 to 16 s each on 16 vCPUs (AMD EPYC, Intel Xeon).", "HSE06 band edges of a bulk crystal in our DFT code (40 atoms): 50 s on 60 vCPUs (AMD EPYC).", "HSE06 band edges of a bulk crystal in our DFT code (8 atoms): 32 s on 16 vCPUs (Intel Xeon).", "r²SCAN+rVV10 relaxation of a slab in our DFT code, 3 runs (320 atoms): 1,162 to 2,397 s each on 60 vCPUs (AMD EPYC, Intel Xeon).", "r²SCAN+rVV10 single point of a slab in our DFT code, 3 runs (320 atoms): 342 to 605 s each on 60 vCPUs (AMD EPYC, Intel Xeon).", "r²SCAN+rVV10 relaxation of a slab in our DFT code, 4 runs (80 to 240 atoms): 83 to 524 s each on 16 vCPUs (AMD EPYC, Intel Xeon).", "r²SCAN+rVV10 single point of a slab in our DFT code, 4 runs (80 to 240 atoms): 52 to 231 s each on 16 vCPUs (AMD EPYC, Intel Xeon)."]}